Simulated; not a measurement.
{"series": "Thermal ALD from Mo(C6H6)2 and Si2Cl6 and then H2", "what_changes": "the film or its face", "about": "These values are gathered from the members' own records, and the series may have further members that aren't given here. A pair of members is compared in the methods that have both. The methods disagree on it if two put it in opposite orders, each by more than any stated margin, and it's otherwise too close to tell if one is within that margin. Signs are counted likewise. A percentage is null where the mean size is within the margin. Agreement between methods doesn't show that they're right.", "quantities": [{"quantity": "the lowest temperature at which the film grows, limited or not, in K", "methods_and_checks": ["Our own mean-field simulations of thermal ALD on one face of the film, every 25 °C from 50 to 650 °C, with rate constants from plane-wave DFT: rev-vdW-DF2's structures and vibrations, and each functional's single points. Doses are 10 Pa of the precursor for 2 s and 100 Pa of each co-reactant for 10 s. optB88-vdW is close kin to rev-vdW-DF2, and RPBE has no dispersion, which can give a molecule a false barrier to landing. The model has only the film's own surface and buries free carbon only where a quantity says so, so it can miss the decomposition that ends a real window. It assumes that by-products never return, so that an uphill cycle can run, that a dose of Si or B limits itself, and that just one layer of a compound film can react in a cycle, and mixes freely. It also assumes that H and a co-reactant's own species don't crowd the precursor's, though in DFT's layers they do. Many windows rest on that, so a note gives rev-vdW-DF2's value with shared crowding where it differs. Each cycle has its own list of steps, whose choice can change a carbon-bearing precursor's growth hundreds of times, and decide whether there is any. A full layer can jam, since a step's products need their whole size in it, which can give a false lack of growth. Growth can be very sensitive to those sizes: making one residue 7% smaller cut one cycle's a hundredfold, and giving fragments that differ only in H their own sizes, in place of one, moved some onsets by over 200 K, in several functionals alike. Growth counts as the film's where it's near its composition, the precursor doesn't go on depositing with its residues, and no one foreign solid stays favoured, with over one atom a nm² of its foreign elements on the face, through all the doses (in unlimited growth, the precursor's) of the last cycle, or of most of the last ones where they swing. One usually is after some dose, so a real film may be impure. Growth doesn't count as self-limited where a longer dose of the precursor, or of a co-reactant with Al or Zn, was found to raise the deposit steeply, to several layers. All four functionals put every checked deposition from a halide, a carbonyl or RuO4 too far uphill, by about half of its enthalpy's mean size, so a lack of growth, or etching, may be false even where they agree. This model missed our pass mark against published processes (70% of each outcome right, and temperatures within 50 K, better than guessing their median and 75% in order). So did an earlier version, whose cases guided its changes. It ran at its own doses, on flat faces, and is fitted to no case, but wasn't built blind to any. Growth counted, self-limited or not, at any temperature that the paper tried, unless one foreign solid stayed favoured. The figures are rev-vdW-DF2's. Its new cases are too few for a pass. Of 6 processes that grew the metal, it grew it in 3, but all of those are just old cases with one more dose. In 6 that grew an oxide or a nitride, it grew no metal, but nothing else either. For 7 precursors, its temperatures of decomposition were a mean 219 K from the published ones (42% of the absolute temperature; +162 K with its sign), or 120 K (23%; +40 K) if their carbon can become graphite, against 85 K for guessing their median. Many of the published ones are only upper bounds, and one is disputed. On the old cases, which are no test of the changes, it grew the metal in 19 of the 24 that did (RPBE in 4, and rev-vdW-DF2 in 2 if every adsorbate crowds every other), and wrongly in 3 of the 11 that didn't. It was off by 78 K (16%; +58 K) in 18 lowest reported temperatures of growth, against 47 K for guessing, and by 267 K (50%; +255 K) in 8 of decomposition, or 126 K (24%; +37 K) with graphite, against 86 K. Temperatures outside 50 to 650 °C count as those ends, and without graphite 9 of the 15 precursors didn't decompose below 650 °C. Most of the processes that grew the metal burn the ligands of Ru, Rh or Ir, and none confirms the model's growth from a chloride, or of a silicide or an aluminide. The model also missed our pass mark on published processes for Co, Cu, Ni, Pt, W and four nitrides, with no silicide or aluminide among them. They were listed beforehand, but the model was then changed after runs on closely related cycles, and a few weren't calculated. In rev-vdW-DF2 it grew the metal in 13 of 15 that did (7 if every adsorbate crowds every other, and 4 in RPBE), though two of those were only a Cu precursor's own decomposition. The count stayed at 13 until more of nitrogen's steps were added, which made it 14, but that came after these results had been seen, so the gain is no test. It grew the metal in just 2 of 12 more that had been set aside as poorer tests. It grew a conducting nitride in 2 of 10 that did, and only from 450 °C. Of 28 that gave an oxide, another nitride or nothing, it wrongly grew the conductor in 11 (4 with that crowding), and nothing in 14. With O₂ or O₃ as the only co-reactant, all 12 processes of Co, Cu, Ni and W really gave oxides, but it gave the metal in 7. It was off by a mean 122 K (23% of the absolute temperature; +89 K with its sign) in 11 lowest reported temperatures of growth, most of all on the nitrides, against 79 K for guessing their median. In 11 temperatures of decomposition, many only bounds and none on Cu or Ni, it was off by 264 K (51%; +264 K), or 135 K (26%; +84 K) with graphite, against 66 K. Those figures count as 650 °C the 2 that didn't grow below that, and the 7 that didn't decompose (1 with graphite)."], "members": [{"member": "Mo₃Si(110)", "note": "None up to 923 K in rev-vdW-DF2, r²SCAN+rVV10 and RPBE. The cycles already deposit from 723 K in rev-vdW-DF2 (solid C), and only the favouring of that solid keeps this from counting. How much of it would form wasn't calculated. The precursor's carbon has no sink in the model's main runs, so any that stays shuts the face, and limits the growth by assumption. A lack of deposition by the precursor alone, or a window's upper end, is therefore no sign that it's stable. In the other limit, if its carbon can also become graphite with no barrier, which may be too easy, the precursor alone first goes on depositing at 300 °C in rev-vdW-DF2. Only bare C atoms and chains become graphite, so any other fragments can jam the face, and delay that by over 100 K. ", "optB88-vdW": 698.0}, {"member": "Mo₅Si₃(110)", "note": "None up to 923 K in rev-vdW-DF2, r²SCAN+rVV10, optB88-vdW and RPBE. The precursor's carbon has no sink in the model's main runs, so any that stays shuts the face, and limits the growth by assumption. A lack of deposition by the precursor alone, or a window's upper end, is therefore no sign that it's stable. In the other limit, if its carbon can also become graphite with no barrier, which may be too easy, the precursor alone first goes on depositing at 500 °C in rev-vdW-DF2. Only bare C atoms and chains become graphite, so any other fragments can jam the face, and delay that by over 100 K. "}, {"member": "hexagonal MoSi₂(10-11)", "note": "None up to 923 K in rev-vdW-DF2, r²SCAN+rVV10, optB88-vdW and RPBE. The precursor's carbon has no sink in the model's main runs, so any that stays shuts the face, and limits the growth by assumption. A lack of deposition by the precursor alone, or a window's upper end, is therefore no sign that it's stable. In the other limit, if its carbon can also become graphite with no barrier, which may be too easy, the precursor alone first goes on depositing at 525 °C in rev-vdW-DF2. Only bare C atoms and chains become graphite, so any other fragments can jam the face, and delay that by over 100 K. "}, {"member": "tetragonal MoSi₂(110)", "note": "None up to 923 K in optB88-vdW and RPBE. With shared crowding, 473 K. The cycles already deposit from 523 K in optB88-vdW (solid SiC), and only the favouring of that solid keeps this from counting. How much of it would form wasn't calculated. At 250 °C rev-vdW-DF2 favours solid C after Mo(C6H6)2, by 1.05 eV an atom; and C after Si2Cl6, by 0.70 eV an atom. The model keeps such atoms on top, for another dose to remove, so a real film may be less pure, or that solid. The precursor's carbon has no sink in the model's main runs, so any that stays shuts the face, and limits the growth by assumption. A lack of deposition by the precursor alone, or a window's upper end, is therefore no sign that it's stable. In the other limit, if its carbon can also become graphite with no barrier, which may be too easy, the precursor alone first goes on depositing at 475 °C in rev-vdW-DF2. Only bare C atoms and chains become graphite, so any other fragments can jam the face, and delay that by over 100 K. Up to 400 °C the film is etched as MoCl4 in only some functionals (400 °C in RPBE), so that may be their error.", "rev-vdW-DF2": 448.0, "r²SCAN+rVV10": 498.0}, {"member": "tetragonal MoSi₂(112)", "note": "None up to 923 K in rev-vdW-DF2, r²SCAN+rVV10, optB88-vdW and RPBE. The cycles already deposit from 673 K in rev-vdW-DF2 (solid C) and 748 K in r²SCAN+rVV10 (solid SiC), and only the favouring of that solid keeps this from counting. How much of it would form wasn't calculated. Any metal from the precursor by itself grows at this compound face's rates, though it would soon cover the face, so such growth may be false. The precursor's carbon has no sink in the model's main runs, so any that stays shuts the face, and limits the growth by assumption. A lack of deposition by the precursor alone, or a window's upper end, is therefore no sign that it's stable. In the other limit, if its carbon can also become graphite with no barrier, which may be too easy, the precursor alone still stops up to 650 °C in rev-vdW-DF2. Other residues, or fragments that don't reach bare C, can still shut the face, so that is no sign of stability either. "}]}, {"quantity": "the lowest temperature at which one dose of the precursor by itself leaves a C atom a nm² in broken ligands, in K", "methods_and_checks": ["Our own mean-field simulations of thermal ALD on one face of the film, every 25 °C from 50 to 650 °C, with rate constants from plane-wave DFT: rev-vdW-DF2's structures and vibrations, and each functional's single points. Doses are 10 Pa of the precursor for 2 s and 100 Pa of each co-reactant for 10 s. optB88-vdW is close kin to rev-vdW-DF2, and RPBE has no dispersion, which can give a molecule a false barrier to landing. The model has only the film's own surface and buries free carbon only where a quantity says so, so it can miss the decomposition that ends a real window. It assumes that by-products never return, so that an uphill cycle can run, that a dose of Si or B limits itself, and that just one layer of a compound film can react in a cycle, and mixes freely. It also assumes that H and a co-reactant's own species don't crowd the precursor's, though in DFT's layers they do. Many windows rest on that, so a note gives rev-vdW-DF2's value with shared crowding where it differs. Each cycle has its own list of steps, whose choice can change a carbon-bearing precursor's growth hundreds of times, and decide whether there is any. A full layer can jam, since a step's products need their whole size in it, which can give a false lack of growth. Growth can be very sensitive to those sizes: making one residue 7% smaller cut one cycle's a hundredfold, and giving fragments that differ only in H their own sizes, in place of one, moved some onsets by over 200 K, in several functionals alike. Growth counts as the film's where it's near its composition, the precursor doesn't go on depositing with its residues, and no one foreign solid stays favoured, with over one atom a nm² of its foreign elements on the face, through all the doses (in unlimited growth, the precursor's) of the last cycle, or of most of the last ones where they swing. One usually is after some dose, so a real film may be impure. Growth doesn't count as self-limited where a longer dose of the precursor, or of a co-reactant with Al or Zn, was found to raise the deposit steeply, to several layers. All four functionals put every checked deposition from a halide, a carbonyl or RuO4 too far uphill, by about half of its enthalpy's mean size, so a lack of growth, or etching, may be false even where they agree. This model missed our pass mark against published processes (70% of each outcome right, and temperatures within 50 K, better than guessing their median and 75% in order). So did an earlier version, whose cases guided its changes. It ran at its own doses, on flat faces, and is fitted to no case, but wasn't built blind to any. Growth counted, self-limited or not, at any temperature that the paper tried, unless one foreign solid stayed favoured. The figures are rev-vdW-DF2's. Its new cases are too few for a pass. Of 6 processes that grew the metal, it grew it in 3, but all of those are just old cases with one more dose. In 6 that grew an oxide or a nitride, it grew no metal, but nothing else either. For 7 precursors, its temperatures of decomposition were a mean 219 K from the published ones (42% of the absolute temperature; +162 K with its sign), or 120 K (23%; +40 K) if their carbon can become graphite, against 85 K for guessing their median. Many of the published ones are only upper bounds, and one is disputed. On the old cases, which are no test of the changes, it grew the metal in 19 of the 24 that did (RPBE in 4, and rev-vdW-DF2 in 2 if every adsorbate crowds every other), and wrongly in 3 of the 11 that didn't. It was off by 78 K (16%; +58 K) in 18 lowest reported temperatures of growth, against 47 K for guessing, and by 267 K (50%; +255 K) in 8 of decomposition, or 126 K (24%; +37 K) with graphite, against 86 K. Temperatures outside 50 to 650 °C count as those ends, and without graphite 9 of the 15 precursors didn't decompose below 650 °C. Most of the processes that grew the metal burn the ligands of Ru, Rh or Ir, and none confirms the model's growth from a chloride, or of a silicide or an aluminide. The model also missed our pass mark on published processes for Co, Cu, Ni, Pt, W and four nitrides, with no silicide or aluminide among them. They were listed beforehand, but the model was then changed after runs on closely related cycles, and a few weren't calculated. In rev-vdW-DF2 it grew the metal in 13 of 15 that did (7 if every adsorbate crowds every other, and 4 in RPBE), though two of those were only a Cu precursor's own decomposition. The count stayed at 13 until more of nitrogen's steps were added, which made it 14, but that came after these results had been seen, so the gain is no test. It grew the metal in just 2 of 12 more that had been set aside as poorer tests. It grew a conducting nitride in 2 of 10 that did, and only from 450 °C. Of 28 that gave an oxide, another nitride or nothing, it wrongly grew the conductor in 11 (4 with that crowding), and nothing in 14. With O₂ or O₃ as the only co-reactant, all 12 processes of Co, Cu, Ni and W really gave oxides, but it gave the metal in 7. It was off by a mean 122 K (23% of the absolute temperature; +89 K with its sign) in 11 lowest reported temperatures of growth, most of all on the nitrides, against 79 K for guessing their median. In 11 temperatures of decomposition, many only bounds and none on Cu or Ni, it was off by 264 K (51%; +264 K), or 135 K (26%; +84 K) with graphite, against 66 K. Those figures count as 650 °C the 2 that didn't grow below that, and the 7 that didn't decompose (1 with graphite)."], "members": [{"member": "Mo₃Si(110)", "note": "None up to 923 K in RPBE. Perhaps lower in rev-vdW-DF2, r²SCAN+rVV10 and optB88-vdW. The precursor's carbon has no sink in the model's main runs, so any that stays shuts the face, and limits the growth by assumption. A lack of deposition by the precursor alone, or a window's upper end, is therefore no sign that it's stable. In the other limit, if its carbon can also become graphite with no barrier, which may be too easy, the precursor alone first goes on depositing at 300 °C in rev-vdW-DF2. Only bare C atoms and chains become graphite, so any other fragments can jam the face, and delay that by over 100 K.", "rev-vdW-DF2": 323.0, "r²SCAN+rVV10": 323.0, "optB88-vdW": 323.0}, {"member": "Mo₅Si₃(110)", "note": "None up to 923 K in RPBE. Perhaps lower in rev-vdW-DF2, r²SCAN+rVV10 and optB88-vdW. The precursor's carbon has no sink in the model's main runs, so any that stays shuts the face, and limits the growth by assumption. A lack of deposition by the precursor alone, or a window's upper end, is therefore no sign that it's stable. In the other limit, if its carbon can also become graphite with no barrier, which may be too easy, the precursor alone first goes on depositing at 500 °C in rev-vdW-DF2. Only bare C atoms and chains become graphite, so any other fragments can jam the face, and delay that by over 100 K.", "rev-vdW-DF2": 323.0, "r²SCAN+rVV10": 323.0, "optB88-vdW": 323.0}, {"member": "hexagonal MoSi₂(10-11)", "note": "None up to 923 K in RPBE. The precursor's carbon has no sink in the model's main runs, so any that stays shuts the face, and limits the growth by assumption. A lack of deposition by the precursor alone, or a window's upper end, is therefore no sign that it's stable. In the other limit, if its carbon can also become graphite with no barrier, which may be too easy, the precursor alone first goes on depositing at 525 °C in rev-vdW-DF2. Only bare C atoms and chains become graphite, so any other fragments can jam the face, and delay that by over 100 K.", "rev-vdW-DF2": 373.0, "r²SCAN+rVV10": 423.0, "optB88-vdW": 598.0}, {"member": "tetragonal MoSi₂(110)", "note": "None up to 923 K in RPBE. Perhaps lower in rev-vdW-DF2, r²SCAN+rVV10 and optB88-vdW. The precursor's carbon has no sink in the model's main runs, so any that stays shuts the face, and limits the growth by assumption. A lack of deposition by the precursor alone, or a window's upper end, is therefore no sign that it's stable. In the other limit, if its carbon can also become graphite with no barrier, which may be too easy, the precursor alone first goes on depositing at 475 °C in rev-vdW-DF2. Only bare C atoms and chains become graphite, so any other fragments can jam the face, and delay that by over 100 K.", "rev-vdW-DF2": 323.0, "r²SCAN+rVV10": 323.0, "optB88-vdW": 323.0}, {"member": "tetragonal MoSi₂(112)", "note": "None up to 923 K in RPBE. Perhaps lower in rev-vdW-DF2, r²SCAN+rVV10 and optB88-vdW. Any metal from the precursor by itself grows at this compound face's rates, though it would soon cover the face, so such growth may be false. The precursor's carbon has no sink in the model's main runs, so any that stays shuts the face, and limits the growth by assumption. A lack of deposition by the precursor alone, or a window's upper end, is therefore no sign that it's stable. In the other limit, if its carbon can also become graphite with no barrier, which may be too easy, the precursor alone still stops up to 650 °C in rev-vdW-DF2. Other residues, or fragments that don't reach bare C, can still shut the face, so that is no sign of stability either.", "rev-vdW-DF2": 323.0, "r²SCAN+rVV10": 323.0, "optB88-vdW": 323.0}], "agreement": {"margin": 25.0, "all methods": {"on_each_member's_sign": {"agree": 5, "disagree": 0}, "on_each_pair's_order": {"agree": 4, "disagree": 0, "too_close_to_tell": 6}}, "r²SCAN+rVV10 against rev-vdW-DF2": {"on_each_member's_sign": {"agree": 5, "disagree": 0}, "on_each_pair's_order": {"agree": 4, "disagree": 0, "too_close_to_tell": 6}, "mean_difference": 10.0, "mean_absolute_difference_as_percent_of_the_mean_size": 3.0, "mean_absolute_difference_in_changes_between_members_as_percent_of_their_mean_size": null}, "optB88-vdW against rev-vdW-DF2": {"on_each_member's_sign": {"agree": 5, "disagree": 0}, "on_each_pair's_order": {"agree": 4, "disagree": 0, "too_close_to_tell": 6}, "mean_difference": 45.0, "mean_absolute_difference_as_percent_of_the_mean_size": 13.5, "mean_absolute_difference_in_changes_between_members_as_percent_of_their_mean_size": null}}}, {"quantity": "the lowest temperature at which the precursor by itself goes on depositing if its carbon can also become graphite with no barrier, in K", "methods_and_checks": ["Our own mean-field simulations of thermal ALD on one face of the film, every 25 °C from 50 to 650 °C, with rate constants from plane-wave DFT: rev-vdW-DF2's structures and vibrations, and each functional's single points. Doses are 10 Pa of the precursor for 2 s and 100 Pa of each co-reactant for 10 s. optB88-vdW is close kin to rev-vdW-DF2, and RPBE has no dispersion, which can give a molecule a false barrier to landing. The model has only the film's own surface and buries free carbon only where a quantity says so, so it can miss the decomposition that ends a real window. It assumes that by-products never return, so that an uphill cycle can run, that a dose of Si or B limits itself, and that just one layer of a compound film can react in a cycle, and mixes freely. It also assumes that H and a co-reactant's own species don't crowd the precursor's, though in DFT's layers they do. Many windows rest on that, so a note gives rev-vdW-DF2's value with shared crowding where it differs. Each cycle has its own list of steps, whose choice can change a carbon-bearing precursor's growth hundreds of times, and decide whether there is any. A full layer can jam, since a step's products need their whole size in it, which can give a false lack of growth. Growth can be very sensitive to those sizes: making one residue 7% smaller cut one cycle's a hundredfold, and giving fragments that differ only in H their own sizes, in place of one, moved some onsets by over 200 K, in several functionals alike. Growth counts as the film's where it's near its composition, the precursor doesn't go on depositing with its residues, and no one foreign solid stays favoured, with over one atom a nm² of its foreign elements on the face, through all the doses (in unlimited growth, the precursor's) of the last cycle, or of most of the last ones where they swing. One usually is after some dose, so a real film may be impure. Growth doesn't count as self-limited where a longer dose of the precursor, or of a co-reactant with Al or Zn, was found to raise the deposit steeply, to several layers. All four functionals put every checked deposition from a halide, a carbonyl or RuO4 too far uphill, by about half of its enthalpy's mean size, so a lack of growth, or etching, may be false even where they agree. This model missed our pass mark against published processes (70% of each outcome right, and temperatures within 50 K, better than guessing their median and 75% in order). So did an earlier version, whose cases guided its changes. It ran at its own doses, on flat faces, and is fitted to no case, but wasn't built blind to any. Growth counted, self-limited or not, at any temperature that the paper tried, unless one foreign solid stayed favoured. The figures are rev-vdW-DF2's. Its new cases are too few for a pass. Of 6 processes that grew the metal, it grew it in 3, but all of those are just old cases with one more dose. In 6 that grew an oxide or a nitride, it grew no metal, but nothing else either. For 7 precursors, its temperatures of decomposition were a mean 219 K from the published ones (42% of the absolute temperature; +162 K with its sign), or 120 K (23%; +40 K) if their carbon can become graphite, against 85 K for guessing their median. Many of the published ones are only upper bounds, and one is disputed. On the old cases, which are no test of the changes, it grew the metal in 19 of the 24 that did (RPBE in 4, and rev-vdW-DF2 in 2 if every adsorbate crowds every other), and wrongly in 3 of the 11 that didn't. It was off by 78 K (16%; +58 K) in 18 lowest reported temperatures of growth, against 47 K for guessing, and by 267 K (50%; +255 K) in 8 of decomposition, or 126 K (24%; +37 K) with graphite, against 86 K. Temperatures outside 50 to 650 °C count as those ends, and without graphite 9 of the 15 precursors didn't decompose below 650 °C. Most of the processes that grew the metal burn the ligands of Ru, Rh or Ir, and none confirms the model's growth from a chloride, or of a silicide or an aluminide. The model also missed our pass mark on published processes for Co, Cu, Ni, Pt, W and four nitrides, with no silicide or aluminide among them. They were listed beforehand, but the model was then changed after runs on closely related cycles, and a few weren't calculated. In rev-vdW-DF2 it grew the metal in 13 of 15 that did (7 if every adsorbate crowds every other, and 4 in RPBE), though two of those were only a Cu precursor's own decomposition. The count stayed at 13 until more of nitrogen's steps were added, which made it 14, but that came after these results had been seen, so the gain is no test. It grew the metal in just 2 of 12 more that had been set aside as poorer tests. It grew a conducting nitride in 2 of 10 that did, and only from 450 °C. Of 28 that gave an oxide, another nitride or nothing, it wrongly grew the conductor in 11 (4 with that crowding), and nothing in 14. With O₂ or O₃ as the only co-reactant, all 12 processes of Co, Cu, Ni and W really gave oxides, but it gave the metal in 7. It was off by a mean 122 K (23% of the absolute temperature; +89 K with its sign) in 11 lowest reported temperatures of growth, most of all on the nitrides, against 79 K for guessing their median. In 11 temperatures of decomposition, many only bounds and none on Cu or Ni, it was off by 264 K (51%; +264 K), or 135 K (26%; +84 K) with graphite, against 66 K. Those figures count as 650 °C the 2 that didn't grow below that, and the 7 that didn't decompose (1 with graphite)."], "members": [{"member": "Mo₃Si(110)", "note": "No temperature can be given in RPBE. The precursor's carbon has no sink in the model's main runs, so any that stays shuts the face, and limits the growth by assumption. A lack of deposition by the precursor alone, or a window's upper end, is therefore no sign that it's stable. In the other limit, if its carbon can also become graphite with no barrier, which may be too easy, the precursor alone first goes on depositing at 300 °C in rev-vdW-DF2. Only bare C atoms and chains become graphite, so any other fragments can jam the face, and delay that by over 100 K.", "rev-vdW-DF2": 573.0, "r²SCAN+rVV10": 598.0, "optB88-vdW": 598.0}, {"member": "Mo₅Si₃(110)", "note": "No temperature can be given in RPBE. The precursor's carbon has no sink in the model's main runs, so any that stays shuts the face, and limits the growth by assumption. A lack of deposition by the precursor alone, or a window's upper end, is therefore no sign that it's stable. In the other limit, if its carbon can also become graphite with no barrier, which may be too easy, the precursor alone first goes on depositing at 500 °C in rev-vdW-DF2. Only bare C atoms and chains become graphite, so any other fragments can jam the face, and delay that by over 100 K.", "rev-vdW-DF2": 773.0, "r²SCAN+rVV10": 823.0, "optB88-vdW": 773.0}, {"member": "hexagonal MoSi₂(10-11)", "note": "No temperature can be given in RPBE. The precursor's carbon has no sink in the model's main runs, so any that stays shuts the face, and limits the growth by assumption. A lack of deposition by the precursor alone, or a window's upper end, is therefore no sign that it's stable. In the other limit, if its carbon can also become graphite with no barrier, which may be too easy, the precursor alone first goes on depositing at 525 °C in rev-vdW-DF2. Only bare C atoms and chains become graphite, so any other fragments can jam the face, and delay that by over 100 K.", "rev-vdW-DF2": 798.0, "r²SCAN+rVV10": 848.0, "optB88-vdW": 823.0}, {"member": "tetragonal MoSi₂(110)", "note": "No temperature can be given in RPBE. With shared crowding, 723 K. The precursor's carbon has no sink in the model's main runs, so any that stays shuts the face, and limits the growth by assumption. A lack of deposition by the precursor alone, or a window's upper end, is therefore no sign that it's stable. In the other limit, if its carbon can also become graphite with no barrier, which may be too easy, the precursor alone first goes on depositing at 475 °C in rev-vdW-DF2. Only bare C atoms and chains become graphite, so any other fragments can jam the face, and delay that by over 100 K.", "rev-vdW-DF2": 748.0, "r²SCAN+rVV10": 823.0, "optB88-vdW": 748.0}, {"member": "tetragonal MoSi₂(112)", "note": "No temperature can be given in rev-vdW-DF2, r²SCAN+rVV10 and RPBE. With shared crowding, 923 K. Any metal from the precursor by itself grows at this compound face's rates, though it would soon cover the face, so such growth may be false. The precursor's carbon has no sink in the model's main runs, so any that stays shuts the face, and limits the growth by assumption. A lack of deposition by the precursor alone, or a window's upper end, is therefore no sign that it's stable. In the other limit, if its carbon can also become graphite with no barrier, which may be too easy, the precursor alone still stops up to 650 °C in rev-vdW-DF2. Other residues, or fragments that don't reach bare C, can still shut the face, so that is no sign of stability either.", "optB88-vdW": 923.0}], "agreement": {"margin": 25.0, "all methods": {"on_each_member's_sign": {"agree": 4, "disagree": 0}, "on_each_pair's_order": {"agree": 3, "disagree": 0, "too_close_to_tell": 3}}, "rev-vdW-DF2 against optB88-vdW": {"on_each_member's_sign": {"agree": 4, "disagree": 0}, "on_each_pair's_order": {"agree": 4, "disagree": 0, "too_close_to_tell": 2}, "mean_difference": -12.5, "mean_absolute_difference_as_percent_of_the_mean_size": 1.7, "mean_absolute_difference_in_changes_between_members_as_percent_of_their_mean_size": 14.3}, "r²SCAN+rVV10 against optB88-vdW": {"on_each_member's_sign": {"agree": 4, "disagree": 0}, "on_each_pair's_order": {"agree": 3, "disagree": 0, "too_close_to_tell": 3}, "mean_difference": 37.5, "mean_absolute_difference_as_percent_of_the_mean_size": 5.1, "mean_absolute_difference_in_changes_between_members_as_percent_of_their_mean_size": 35.7}}}, {"quantity": "the width of the film's window of self-limited growth up to 400 °C, in K (25 for each temperature in it)", "methods_and_checks": ["Our own mean-field simulations of thermal ALD on one face of the film, every 25 °C from 50 to 650 °C, with rate constants from plane-wave DFT: rev-vdW-DF2's structures and vibrations, and each functional's single points. Doses are 10 Pa of the precursor for 2 s and 100 Pa of each co-reactant for 10 s. optB88-vdW is close kin to rev-vdW-DF2, and RPBE has no dispersion, which can give a molecule a false barrier to landing. The model has only the film's own surface and buries free carbon only where a quantity says so, so it can miss the decomposition that ends a real window. It assumes that by-products never return, so that an uphill cycle can run, that a dose of Si or B limits itself, and that just one layer of a compound film can react in a cycle, and mixes freely. It also assumes that H and a co-reactant's own species don't crowd the precursor's, though in DFT's layers they do. Many windows rest on that, so a note gives rev-vdW-DF2's value with shared crowding where it differs. Each cycle has its own list of steps, whose choice can change a carbon-bearing precursor's growth hundreds of times, and decide whether there is any. A full layer can jam, since a step's products need their whole size in it, which can give a false lack of growth. Growth can be very sensitive to those sizes: making one residue 7% smaller cut one cycle's a hundredfold, and giving fragments that differ only in H their own sizes, in place of one, moved some onsets by over 200 K, in several functionals alike. Growth counts as the film's where it's near its composition, the precursor doesn't go on depositing with its residues, and no one foreign solid stays favoured, with over one atom a nm² of its foreign elements on the face, through all the doses (in unlimited growth, the precursor's) of the last cycle, or of most of the last ones where they swing. One usually is after some dose, so a real film may be impure. Growth doesn't count as self-limited where a longer dose of the precursor, or of a co-reactant with Al or Zn, was found to raise the deposit steeply, to several layers. All four functionals put every checked deposition from a halide, a carbonyl or RuO4 too far uphill, by about half of its enthalpy's mean size, so a lack of growth, or etching, may be false even where they agree. This model missed our pass mark against published processes (70% of each outcome right, and temperatures within 50 K, better than guessing their median and 75% in order). So did an earlier version, whose cases guided its changes. It ran at its own doses, on flat faces, and is fitted to no case, but wasn't built blind to any. Growth counted, self-limited or not, at any temperature that the paper tried, unless one foreign solid stayed favoured. The figures are rev-vdW-DF2's. Its new cases are too few for a pass. Of 6 processes that grew the metal, it grew it in 3, but all of those are just old cases with one more dose. In 6 that grew an oxide or a nitride, it grew no metal, but nothing else either. For 7 precursors, its temperatures of decomposition were a mean 219 K from the published ones (42% of the absolute temperature; +162 K with its sign), or 120 K (23%; +40 K) if their carbon can become graphite, against 85 K for guessing their median. Many of the published ones are only upper bounds, and one is disputed. On the old cases, which are no test of the changes, it grew the metal in 19 of the 24 that did (RPBE in 4, and rev-vdW-DF2 in 2 if every adsorbate crowds every other), and wrongly in 3 of the 11 that didn't. It was off by 78 K (16%; +58 K) in 18 lowest reported temperatures of growth, against 47 K for guessing, and by 267 K (50%; +255 K) in 8 of decomposition, or 126 K (24%; +37 K) with graphite, against 86 K. Temperatures outside 50 to 650 °C count as those ends, and without graphite 9 of the 15 precursors didn't decompose below 650 °C. Most of the processes that grew the metal burn the ligands of Ru, Rh or Ir, and none confirms the model's growth from a chloride, or of a silicide or an aluminide. The model also missed our pass mark on published processes for Co, Cu, Ni, Pt, W and four nitrides, with no silicide or aluminide among them. They were listed beforehand, but the model was then changed after runs on closely related cycles, and a few weren't calculated. In rev-vdW-DF2 it grew the metal in 13 of 15 that did (7 if every adsorbate crowds every other, and 4 in RPBE), though two of those were only a Cu precursor's own decomposition. The count stayed at 13 until more of nitrogen's steps were added, which made it 14, but that came after these results had been seen, so the gain is no test. It grew the metal in just 2 of 12 more that had been set aside as poorer tests. It grew a conducting nitride in 2 of 10 that did, and only from 450 °C. Of 28 that gave an oxide, another nitride or nothing, it wrongly grew the conductor in 11 (4 with that crowding), and nothing in 14. With O₂ or O₃ as the only co-reactant, all 12 processes of Co, Cu, Ni and W really gave oxides, but it gave the metal in 7. It was off by a mean 122 K (23% of the absolute temperature; +89 K with its sign) in 11 lowest reported temperatures of growth, most of all on the nitrides, against 79 K for guessing their median. In 11 temperatures of decomposition, many only bounds and none on Cu or Ni, it was off by 264 K (51%; +264 K), or 135 K (26%; +84 K) with graphite, against 66 K. Those figures count as 650 °C the 2 that didn't grow below that, and the 7 that didn't decompose (1 with graphite)."], "members": [{"member": "Mo₃Si(110)", "note": "The precursor's carbon has no sink in the model's main runs, so any that stays shuts the face, and limits the growth by assumption. A lack of deposition by the precursor alone, or a window's upper end, is therefore no sign that it's stable. In the other limit, if its carbon can also become graphite with no barrier, which may be too easy, the precursor alone first goes on depositing at 300 °C in rev-vdW-DF2. Only bare C atoms and chains become graphite, so any other fragments can jam the face, and delay that by over 100 K. ", "rev-vdW-DF2": 0.0, "r²SCAN+rVV10": 0.0, "optB88-vdW": 0.0, "RPBE": 0.0}, {"member": "Mo₅Si₃(110)", "note": "The precursor's carbon has no sink in the model's main runs, so any that stays shuts the face, and limits the growth by assumption. A lack of deposition by the precursor alone, or a window's upper end, is therefore no sign that it's stable. In the other limit, if its carbon can also become graphite with no barrier, which may be too easy, the precursor alone first goes on depositing at 500 °C in rev-vdW-DF2. Only bare C atoms and chains become graphite, so any other fragments can jam the face, and delay that by over 100 K. ", "rev-vdW-DF2": 0.0, "r²SCAN+rVV10": 0.0, "optB88-vdW": 0.0, "RPBE": 0.0}, {"member": "hexagonal MoSi₂(10-11)", "note": "The precursor's carbon has no sink in the model's main runs, so any that stays shuts the face, and limits the growth by assumption. A lack of deposition by the precursor alone, or a window's upper end, is therefore no sign that it's stable. In the other limit, if its carbon can also become graphite with no barrier, which may be too easy, the precursor alone first goes on depositing at 525 °C in rev-vdW-DF2. Only bare C atoms and chains become graphite, so any other fragments can jam the face, and delay that by over 100 K. ", "rev-vdW-DF2": 0.0, "r²SCAN+rVV10": 0.0, "optB88-vdW": 0.0, "RPBE": 0.0}, {"member": "tetragonal MoSi₂(110)", "note": "At 250 °C rev-vdW-DF2 favours solid C after Mo(C6H6)2, by 1.05 eV an atom; and C after Si2Cl6, by 0.70 eV an atom. The model keeps such atoms on top, for another dose to remove, so a real film may be less pure, or that solid. The precursor's carbon has no sink in the model's main runs, so any that stays shuts the face, and limits the growth by assumption. A lack of deposition by the precursor alone, or a window's upper end, is therefore no sign that it's stable. In the other limit, if its carbon can also become graphite with no barrier, which may be too easy, the precursor alone first goes on depositing at 475 °C in rev-vdW-DF2. Only bare C atoms and chains become graphite, so any other fragments can jam the face, and delay that by over 100 K. Up to 400 °C the film is etched as MoCl4 in only some functionals (400 °C in RPBE), so that may be their error.", "rev-vdW-DF2": 150.0, "r²SCAN+rVV10": 125.0, "optB88-vdW": 0.0, "RPBE": 0.0}, {"member": "tetragonal MoSi₂(112)", "note": "Any metal from the precursor by itself grows at this compound face's rates, though it would soon cover the face, so such growth may be false. The precursor's carbon has no sink in the model's main runs, so any that stays shuts the face, and limits the growth by assumption. A lack of deposition by the precursor alone, or a window's upper end, is therefore no sign that it's stable. In the other limit, if its carbon can also become graphite with no barrier, which may be too easy, the precursor alone still stops up to 650 °C in rev-vdW-DF2. Other residues, or fragments that don't reach bare C, can still shut the face, so that is no sign of stability either. ", "rev-vdW-DF2": 0.0, "r²SCAN+rVV10": 0.0, "optB88-vdW": 0.0, "RPBE": 0.0}], "agreement": {"margin": 25.0, "all methods but RPBE": {"on_each_member's_sign": {"agree": 0, "disagree": 0, "too_close_to_tell": 5}, "on_each_pair's_order": {"agree": 0, "disagree": 0, "too_close_to_tell": 10}}, "all methods": {"on_each_member's_sign": {"agree": 0, "disagree": 0, "too_close_to_tell": 5}, "on_each_pair's_order": {"agree": 0, "disagree": 0, "too_close_to_tell": 10}}, "r²SCAN+rVV10 against rev-vdW-DF2": {"on_each_member's_sign": {"agree": 1, "disagree": 0, "too_close_to_tell": 4}, "on_each_pair's_order": {"agree": 4, "disagree": 0, "too_close_to_tell": 6}, "mean_difference": -5.0, "mean_absolute_difference_as_percent_of_the_mean_size": 16.7, "mean_absolute_difference_in_changes_between_members_as_percent_of_their_mean_size": 16.7}, "optB88-vdW against rev-vdW-DF2": {"on_each_member's_sign": {"agree": 0, "disagree": 0, "too_close_to_tell": 5}, "on_each_pair's_order": {"agree": 0, "disagree": 0, "too_close_to_tell": 10}, "mean_difference": -30.0, "mean_absolute_difference_as_percent_of_the_mean_size": 100.0, "mean_absolute_difference_in_changes_between_members_as_percent_of_their_mean_size": 100.0}, "RPBE against rev-vdW-DF2": {"on_each_member's_sign": {"agree": 0, "disagree": 0, "too_close_to_tell": 5}, "on_each_pair's_order": {"agree": 0, "disagree": 0, "too_close_to_tell": 10}, "mean_difference": -30.0, "mean_absolute_difference_as_percent_of_the_mean_size": 100.0, "mean_absolute_difference_in_changes_between_members_as_percent_of_their_mean_size": 100.0}}}]}